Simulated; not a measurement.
{"subject": "Segregation of Ru to the Σ9 (221)[1-10] symmetric tilt boundary of Mo (bcc)", "series": ["Guests at the Σ9 (221)[1-10] symmetric tilt boundary of Mo (bcc), in which the guest changes", "Ru at the grain boundaries of Mo (bcc), in which the boundary changes", "Ru at the Σ9 (221)[1-10] symmetric tilt boundary of bcc metals, in which the host changes"], "method": "Plane-wave PAW r²SCAN, at a cutoff of 450 eV, with no spin–orbit coupling, zero-point energy or entropy. The periodic cell has 144 sites and one guest for every 0.89 nm² of the boundary, 9.5 Å from its images. Its size is fixed, and its second boundary, whose atoms are held, is 12.9 Å away. The learned potential PET-MAD proposed forms at the boundary from 30 starts. r²SCAN relaxed 7 of those forms, mostly the likeliest to be lowest. The perfect crystal, in a cell of 128 sites, was searched likewise. The starts had the guest both on sites and in holes, and an atom that it replaces goes to the perfect crystal. A guest beside a vacancy wasn't tried, and a large one may lie lower there. Relaxations ran to 0.015 eV/Å, looser than the program's default, on 4 k-points with a Gaussian smearing of 0.25 eV. Each energy is a single point on 26 k-points, at a smearing of 0.15 eV, with a search for lower electronic states, extrapolated to no smearing. In those the program solves a few k-points and interpolates to the rest, which isn't its default, and the search's trials take a coarser mesh. The other cells' meshes are about as dense. The other methods are such single points on r²SCAN's lowest structures, scaled to their own volume of Mo: PBEsol (360 eV, lengths × 0.9932) and RPBE (360 eV, lengths × 1.008). Neighbours are an element's atoms up to 1.25 times as far as its nearest. A segregation energy is a form's energy less that of the guest's lowest form in the perfect crystal, so a negative one means that the boundary binds it. Whether the guest would dissolve or precipitate isn't tested.", "known_errors": "In our tests on 14 cases in metals, twice the area moved the lowest segregation energy by 0.04 eV on average (6% of the mean size, and at most 0.20 eV), and the change in the work of separation by 0.05 eV on average (5% of the mean size, and at most 0.39 eV). Harder searches on other potentials found a form over 0.05 eV lower, in the bulk or at the boundary, in none of 40 random cases, and on the faces in 1 of 40.", "lab_check": "This sort missed its lab check, of segregation energies in metals. Differences between guests' enthalpies in one metal were off by 0.43 eV, or 139% of their measured size. The median of three of our higher-energy boundaries stood for a polycrystal. Ours is the lowest site's energy at 0 K, while a measurement is made hot, and averages over many sites.", "clean_boundary": {"method": "r²SCAN", "crystal": "bcc", "sigma": 9, "disorientation_deg": 38.94, "energy_J_m2": 2.258, "excess_volume_A": 0.25, "work_of_separation_J_m2": 4.32, "roomiest_hole_radius_A": 2.11, "roomiest_hole_radius_in_the_bulk_A": 1.76, "repeat_in_coincidence_cells": 1, "found_by": "A search of 2,427 trials on interatomic potentials, ranked by the learned PET-MAD, varied the grains' slide, the boundary's number of atoms and its repeat, at the crystal's composition. r²SCAN relaxed the lowest candidates, and this is the lowest of those that ended soundly, or the simplest that ties with it. Another form lies within 3% of its energy."}, "in_the_perfect_crystal": [{"form": "in place of Mo", "r²SCAN": {"site_without_the_guest": {"neighbours": "14 Mo at a mean 2.91 Å", "Voronoi_volume_A3": 15.6}, "guest_to_neighbours_A": {"Mo": [2.74, 2.74, 2.74, 2.74, 2.74, 2.74, 2.74, 2.74, 3.12, 3.12, 3.12, 3.12, 3.12, 3.12]}, "guest_Voronoi_volume_A3": 15.7, "largest_move_of_the_host_A": 0.03, "guest_Bader_charge_e": -0.86}}], "at_the_boundary": [{"form": "in place of Mo, 0.5 Å from the plane (the tightest site)", "such_places_per_nm2": 3.36, "r²SCAN": {"site_without_the_guest": {"neighbours": "10 Mo at a mean 2.74 Å", "Voronoi_volume_A3": 14.9}, "guest_to_neighbours_A": {"Mo": [2.4, 2.45, 2.56, 2.71, 2.71, 2.77, 2.87, 2.87, 2.88, 2.88]}, "guest_Voronoi_volume_A3": 14.6, "largest_move_of_the_host_A": 0.05, "guest_Bader_charge_e": -0.98, "segregation_energy_eV": -1.43}}, {"form": "in place of Mo, 0.8 Å from the plane", "such_places_per_nm2": 3.36, "r²SCAN": {"site_without_the_guest": {"neighbours": "11 Mo at a mean 2.83 Å", "Voronoi_volume_A3": 16.2}, "guest_to_neighbours_A": {"Mo": [2.53, 2.55, 2.64, 2.69, 2.69, 2.88, 2.89, 2.97, 2.97, 3.0, 3.01]}, "guest_Voronoi_volume_A3": 15.8, "largest_move_of_the_host_A": 0.09, "guest_Bader_charge_e": -0.92, "segregation_energy_eV": -1.26}}, {"form": "in place of Mo, 1.8 Å from the plane", "such_places_per_nm2": 3.36, "r²SCAN": {"site_without_the_guest": {"neighbours": "11 Mo at a mean 2.80 Å", "Voronoi_volume_A3": 15.4}, "guest_to_neighbours_A": {"Mo": [2.5, 2.53, 2.67, 2.71, 2.71, 2.78, 2.96, 2.96, 3.0, 3.07, 3.07]}, "guest_Voronoi_volume_A3": 16.0, "largest_move_of_the_host_A": 0.83, "guest_Bader_charge_e": -0.89, "segregation_energy_eV": -0.94}}, {"form": "in place of Mo, 1.8 Å from the plane", "such_places_per_nm2": 3.36, "r²SCAN": {"site_without_the_guest": {"neighbours": "7 Mo at a mean 2.68 Å", "Voronoi_volume_A3": 16.2}, "guest_to_neighbours_A": {"Mo": [2.35, 2.57, 2.6, 2.65, 2.65]}, "guest_Voronoi_volume_A3": 16.1, "largest_move_of_the_host_A": 0.43, "guest_Bader_charge_e": -0.85, "segregation_energy_eV": -0.84}}, {"form": "interstitial, 0.7 Å from the plane", "such_places_per_nm2": 3.36, "r²SCAN": {"nearest_site_of_the_clean_cell_A": 1.76, "guest_to_neighbours_A": {"Mo": [2.31, 2.43, 2.49, 2.73, 2.73, 2.78, 2.81, 2.81, 2.86, 2.86]}, "guest_Voronoi_volume_A3": 14.1, "largest_move_of_the_host_A": 0.56, "guest_Bader_charge_e": -0.99, "segregation_energy_eV": -0.67}}, {"form": "in place of Mo, 2.2 Å from the plane", "such_places_per_nm2": 3.36, "r²SCAN": {"site_without_the_guest": {"neighbours": "11 Mo at a mean 2.83 Å", "Voronoi_volume_A3": 16.0}, "guest_to_neighbours_A": {"Mo": [2.59, 2.65, 2.65, 2.67, 2.7, 2.75, 2.75, 2.89, 3.07, 3.07, 3.11, 3.18]}, "guest_Voronoi_volume_A3": 15.7, "largest_move_of_the_host_A": 0.13, "guest_Bader_charge_e": -0.95, "segregation_energy_eV": -0.48}}, {"form": "in place of Mo, 1.0 Å from the plane (the roomiest site)", "such_places_per_nm2": 3.36, "r²SCAN": {"site_without_the_guest": {"neighbours": "13 Mo at a mean 3.01 Å", "Voronoi_volume_A3": 18.6}, "guest_to_neighbours_A": {"Mo": [2.74, 2.74, 2.75, 2.75, 2.75, 2.76, 3.02, 3.13, 3.14, 3.14, 3.14, 3.14]}, "guest_Voronoi_volume_A3": 18.3, "largest_move_of_the_host_A": 0.08, "guest_Bader_charge_e": -0.69, "segregation_energy_eV": -0.3}}], "lowest_form": {"segregation_energy_eV": {"r²SCAN": -1.43, "PBEsol": -1.34, "RPBE": -1.31}, "agreement": "The methods agree on the sign. In r²SCAN, PBEsol and RPBE the boundary binds the guest. They span 0.12 eV, or 8% of the largest."}, "cohesion": {"method": "The cell is parted at the weakest cut that was found for the clean boundary (others may be as weak) by 13 Å of vacuum, with a dipole correction, and relaxed. The change in the work of separation is the guest's energy on the faces less that in its lowest form at the boundary (Rice and Wang's measure), so a positive one strengthens it and a negative one embrittles it. This is ideal brittle parting, with no plasticity, and it matters only as far as the guest gathers there. r²SCAN relaxed 3 of the potential's forms on the faces. Some places that would also draw an added Mo atom out of the perfect crystal aren't counted for an added guest.", "lab_check": "This sort passed its lab check, of the sign of a guest's effect on cohesion in metals. Most of those measurements are loose, and the size of the change is unchecked.", "with_the_guest_in_its_lowest_form_on_or_just_under_either_face": {"form": "in place of Mo, in the outermost plane of a face", "r²SCAN": {"site_without_the_guest": {"neighbours": "6 Mo at a mean 2.73 Å"}, "guest_to_neighbours_A": {"Mo": [2.42, 2.66, 2.66, 2.67, 2.97, 2.97, 3.01]}, "largest_move_of_the_host_A": 0.05, "guest_Bader_charge_e": -0.73, "change_in_work_function_eV": 0.13, "segregation_energy_eV": -0.86}, "change_in_work_of_separation_eV_per_guest": {"r²SCAN": 0.57, "PBEsol": 0.54, "RPBE": 0.44}, "at_this_coverage": {"r²SCAN": {"J_m2": 0.1, "percent_of_the_clean_work": 2.4}}, "agreement": "The methods agree on the sign. In r²SCAN, PBEsol and RPBE it raises the work of separation of the boundary. They span 0.13 eV, or 23% of the largest."}, "with_the_guest_left_where_that_cut_finds_it": "the same form"}, "structure": {"about": "The lowest form at the boundary, relaxed in r²SCAN, in Å, from the guest outwards. The boundary is normal to z.", "cell": [[6.684, 6.684, 0.0], [-6.684, 6.684, 0.0], [0.0, 0.0, 25.712]], "atoms": "Ru 0.00 0.00 0.00; Mo 0.00 0.65 -2.31; Mo 0.00 0.86 2.29; Mo 0.00 -2.23 1.25; Mo 2.24 1.53 0.01; Mo -2.24 1.53 0.01; Mo 0.00 -2.44 -1.30; Mo -2.19 -0.95 -1.60; Mo 2.19 -0.95 -1.60; Mo 2.20 -0.70 1.73; Mo -2.20 -0.70 1.73; Mo 0.00 3.01 0.43; Mo -2.22 2.07 -2.73; Mo 2.22 2.08 -2.73; Mo 0.00 -1.42 3.83; Mo 0.00 -1.63 -3.78; Mo 2.22 2.29 2.72; Mo -2.22 2.29 2.72; Mo 2.21 -3.63 0.44; Mo -2.21 -3.63 0.43; Mo 4.45 0.03 -0.01; Mo -4.45 0.03 -0.01; Mo 0.00 3.57 -3.22; Mo -2.22 -0.16 -4.30; Mo 2.23 -0.16 -4.30; Mo 2.22 0.07 4.34; Mo -2.22 0.07 4.34; Mo 2.22 -2.90 3.27; Mo -2.23 -2.90 3.27; Mo -2.24 4.25 -1.31; Mo 2.24 4.25 -1.30; Mo -2.22 -3.11 -3.22; Mo 2.22 -3.11 -3.22; Mo 0.00 3.78 3.27; Mo 0.00 1.34 -4.85; Mo -4.45 0.65 -2.34; Mo 4.46 0.66 -2.34; Mo 4.45 0.85 2.31; Mo -4.45 0.85 2.31; Mo 0.00 1.57 4.87; Mo 4.45 -2.23 1.26; Mo -4.45 -2.23 1.26; Mo 0.00 -5.14 0.02; Mo 0.00 -4.39 2.73; Mo 0.00 -4.61 -2.75; Mo 0.00 5.72 -1.62; Mo 4.45 -1.43 3.83; Mo -4.45 -1.43 3.83; Mo -4.45 -1.64 -3.78; Mo 4.45 -1.64 -3.78; Mo 0.00 5.97 1.74; Mo -2.23 2.82 -5.36; Mo 2.23 2.82 -5.36; Mo 0.00 -0.89 -6.40; Mo 0.00 -0.66 6.44; Mo 0.00 -3.63 5.39; Mo 2.23 3.05 5.39; Mo -2.23 3.05 5.39; Mo 0.00 -3.87 -5.36; Mo 2.23 -2.15 5.91; Mo -2.23 -2.15 5.91; Mo -4.45 1.34 -4.85; Mo 4.45 1.34 -4.85; Mo -2.23 -2.38 -5.88; Mo 2.23 -2.38 -5.88; Mo 4.45 1.56 4.86; Mo -4.46 1.57 4.86; Mo 0.00 4.31 -5.88; Mo 2.23 0.60 -6.94; Mo -2.23 0.60 -6.94; Mo 2.23 0.82 6.97; Mo -2.23 0.82 6.97; Mo 0.00 4.54 5.91; Mo 0.00 2.08 -7.45; Mo 0.00 6.52 -4.30; Mo 0.00 2.32 7.48; Mo -4.46 -0.89 -6.40; Mo 4.46 -0.89 -6.40; Mo 4.45 -0.66 6.44; Mo -4.46 -0.66 6.44; Mo 0.00 -6.61 4.34; Mo 0.00 -2.89 8.00; Mo 0.00 -3.12 -7.99; Mo -4.46 2.08 -7.46; Mo 4.46 2.08 -7.46; Mo 2.23 -1.63 -8.50; Mo -2.23 -1.63 -8.50; Mo 2.23 -1.39 8.55; Mo -2.23 -1.39 8.55; Mo 2.23 -4.36 7.48; Mo -2.23 -4.36 7.48; Mo 0.00 -0.12 -9.01; Mo 2.23 3.56 -7.99; Mo -2.23 3.56 -7.99; Mo 0.00 0.09 9.06; Mo 0.00 -5.86 6.97; Mo 2.23 3.79 8.00; Mo -2.23 3.79 8.00; Mo 0.00 -6.09 -6.94; Mo 0.00 5.06 -8.50; Mo -2.23 1.34 -9.57; Mo 2.23 1.34 -9.57; Mo 2.23 1.57 9.62; Mo -2.23 1.57 9.62; Mo 0.00 5.29 8.55; Mo 4.46 -0.13 -9.01; Mo -4.46 -0.13 -9.01; Mo 4.46 0.09 9.06; Mo -4.46 0.09 9.06; Mo 0.00 2.83 -10.13; Mo 0.00 3.05 10.11; Mo 0.00 -2.20 10.52; Mo 0.00 -2.41 -10.54; Mo 0.00 -5.12 9.63; Mo 0.00 -5.34 -9.57; Mo 2.23 -3.63 10.11; Mo -2.23 -3.63 10.11; Mo -2.23 -3.86 -10.13; Mo 2.23 -3.86 -10.13; Mo -2.23 -0.84 -11.11; Mo 2.23 -0.85 -11.11; Mo -2.23 -0.59 11.24; Mo 2.23 -0.59 11.24; Mo 0.00 0.89 11.54; Mo -2.23 4.27 -10.54; Mo 2.23 4.27 -10.54; Mo 0.00 0.67 -11.60; Mo 4.46 -2.20 10.52; Mo -4.46 -2.20 10.52; Mo -4.46 0.89 11.54; Mo 4.46 0.89 11.54; Mo -4.46 0.67 -11.60; Mo 4.46 0.67 -11.60; Mo 0.00 5.84 -11.10; Mo -2.23 2.07 -12.41; Mo 2.23 2.07 -12.41; Mo 0.00 6.10 11.24; Mo 0.00 -1.58 12.85; Mo 0.00 -4.61 -12.41; Mo 0.00 3.59 -12.83; Mo -2.23 -3.10 -12.83; Mo 2.23 -3.10 -12.83; Mo 4.46 -1.58 12.85; Mo -4.46 -1.58 12.85"}, "run_times": ["relaxations with the learned potential PET-MAD, which propose the guest's sites, 3 runs (128 to 144 atoms): 59 to 114 s each on 16 vCPUs (AMD EPYC, Intel Xeon).", "r²SCAN relaxation, 15 runs (128 to 145 atoms): 177 to 1,458 s each on 8 vCPUs (AMD EPYC, Intel Xeon).", "r²SCAN single point, with a search for lower electronic states, in the DFT code, 9 runs (128 to 145 atoms): 340 to 2,007 s each on 16 vCPUs (AMD EPYC, Intel Xeon).", "r²SCAN single point, with a search for lower electronic states, in the DFT code, 2 runs (128 to 144 atoms): 47 to 61 s each on one H200.", "PBEsol stresses of the perfect crystal, for its lattice, in the DFT code (1 atoms): 5 s on 16 vCPUs (AMD EPYC).", "PBEsol single point, with a search for lower electronic states, in the DFT code, 2 runs (128 atoms): 25 to 27 s each on one H200.", "RPBE stresses of the perfect crystal, for its lattice, in the DFT code (1 atoms): 4 s on 16 vCPUs (AMD EPYC).", "RPBE single point, with a search for lower electronic states, in the DFT code, 2 runs (128 atoms): 15 to 18 s each on one H200.", "PBEsol single point, with a search for lower electronic states, in the DFT code, 4 runs (144 atoms): 26 to 34 s each on one H100.", "RPBE single point, with a search for lower electronic states, in the DFT code, 4 runs (144 atoms): 23 to 52 s each on one H100.", "r²SCAN relaxation, in which at least one calculation stopped for want of memory: 480 s on 8 vCPUs (AMD EPYC).", "r²SCAN relaxation (144 atoms): 19 s on one H200.", "r²SCAN relaxation, 4 runs (144 atoms): 17 to 19 s each on one H100.", "r²SCAN single point, with a search for lower electronic states, in the DFT code, 2 runs (144 atoms): 71 to 79 s each on one H100."]}